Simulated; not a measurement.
{"material": "Fm-3m Ni(100) on I4/mmm Sr₃Ti₂O₇(001)", "family": "metals on semiconductors and insulators", "design": {"substrate": "Sr3Ti2O7", "film": "Ni", "fit": 1}, "method": "One abrupt interface between two stoichiometric slabs in vacuum, at 0 K, with the film strained to the substrate. Indices are on the axes of each space group's standard setting. Each crystal was relaxed beforehand in r²SCAN+rVV10 in VASP. The learned potential PET-MAD ranked its faces and endings, and with D3 chose the arrangement, and but for magnetic metals and some other magnets set the film's thinning and inner displacements and each slab's far face, which DFT holds as they are. r²SCAN+rVV10 in our DFT code (PAW, 480 eV, dipole correction) relaxed up to 6 Å on each side of the interface, and the same atoms of each slab alone, for up to three pairs of endings. The values are those of the pair with the highest work of separation less the cost of its two cuts, which is the potential's less what the bare slabs gain in DFT. Band edges are those of the unstrained bulk crystals in HSE06, plus any spin–orbit shift from r²SCAN in VASP, lined up by the atoms' potentials in each slab's middle, and followed to the interface along any field there.", "check_against_measurements": {"summary": "The barriers were compared with published measurements on 249 pairs, whatever face was measured and with a pair's two barriers related by its measured gap, and were 0.45 eV off for electrons and 0.53 for holes (root mean square), with the largest misses on wide gaps. Their differences between two substrates under one metal beat predicting none, though for electrons only narrowly without the gaps of over 5 eV, but those between two metals on one substrate didn't: they were 0.44 eV off against 0.38, though 70% of those measured at 0.2 eV or more had the right sign. The works were compared with those of 62 pairs, mostly from liquid drops on ceramics or glass and then raised by 28% (the median by which the solid metals' calculated surface energies exceed their liquids' measured surface tensions), and were 0.76 J/m² too high on average, most of all on nitrides, SiC and diamond, and their differences were worse than predicting none (1.04 against 0.54 J/m²). The dipole is unchecked. Where two metals' barriers were calculated to differ by 0.65 eV or more, the measured difference was typically a third of that, so a ranking of metals is the calculation's, and may not hold in real contacts. The 25 electron barriers that were calculated at 0.6 eV or less, with 1.5 eV or more for holes, were 0.5 eV too low on average. About a fifth of the library was added after this comparison: most of its magnets, ordered alloys and semimetals, every crystal of over 24 atoms, and those with Pr, Nd or a noble gas. Eleven electron barriers with those metals, seven of them Cr's, were then 0.77 eV off, or 0.43 without Cr on BN, which was 2.2 eV too low. Three more were stopped unfinished.", "properties": {"electron barrier": {"bar": "missed, with an error in a change of substrate of 0.63 eV, against a bar of 0.40 and 1.31 for predicting no change", "least_change_taken_as_resolved": "0.65 eV"}, "hole barrier": {"bar": "missed, with an error in a change of substrate of 0.80 eV, against a bar of 0.40 and 1.71 for predicting no change", "least_change_taken_as_resolved": "0.8 eV"}}, "failed": {"a barrier's change between two metals on one substrate": "an error of 0.44 eV, against a bar of 0.40 and 0.38 for predicting no change", "work of separation": "an error in a change of 1.04 J/m², against a bar of 0.45 and 0.54 for predicting no change"}}, "known_limit": "Against measurements of liquid metals on crystals with a gap, this method's works of separation did worse than predicting no change. They are those of ideal, clean faces, and can be many times the measured ones, above all on diamond, SiC and nitrides. Our DFT code often warns that a k-mesh, which is shifted off Γ, lacks the crystal's symmetry. For 107 bulk crystals with that warning, the HSE06 gaps were within 0.1 eV of VASP's. Its effect on the slabs is untested.", "warnings": ["Nothing tests how far the two crystals would react in time, or whether this interface could be grown. Other faces, endings or oxygen contents can give very different values."], "substrate": {"formula": "Sr3Ti2O7", "space_group": "I4/mmm", "lattice_lengths_A": [3.896, 3.896, 20.329], "face": "(001)", "cells_in_the_ending": 1, "outer_planes_before_relaxing": "SrO, TiO₂ at 2.0 Å", "on_the_relaxed_bare_face": "each element's outermost atom lies at a depth of 0.0 Å for O, 0.2 Å for Sr and 1.9 Å for Ti", "hse06_gap_eV": 3.45, "r2scan_rvv10_gap_without_spin_orbit_coupling_eV": 2.35, "spin_orbit_coupling_included": true, "bare_ionisation_energy_eV": 4.77, "bare_electron_affinity_eV": 1.31}, "film": {"formula": "Ni", "space_group": "Fm-3m", "lattice_lengths_A": [3.469, 3.469, 3.469], "face": "(100)", "cells_in_the_ending": 1, "outer_planes_before_relaxing": "Ni, Ni at 1.7 Å", "note": "The lattice lengths are the unstrained crystal's, and the bare levels the strained film's.", "bare_work_function_eV": 5.05}, "fit": "5 cells of Ni(100) on 2 of Sr₃Ti₂O₇(001), with [031] along [1-10], in 30.4 Å² and 83 atoms; the film is strained by +0.4% and +0.4% in the plane and −0.5% along its normal", "values": {"electron_barrier_eV": 0.58, "hole_barrier_eV": 2.87, "work_of_separation_J_per_m2": 1.23, "shortest_distance_across_A": 2.01, "interface_dipole_eV": 3.15}, "standard_errors": {}, "definitions": {"electron_barrier_eV": "The substrate's conduction edge less the Fermi level.", "hole_barrier_eV": "The Fermi level less the substrate's valence edge.", "work_of_separation_J_per_m2": "The energy to part the interface into two relaxed slabs, with the film still strained.", "shortest_distance_across_A": "The shortest distance between an atom of the substrate and one of the film.", "interface_dipole_eV": "How far joining raises the film's levels against the substrate's, from where a common vacuum level puts them."}, "search": ["the learned potential PET-MAD, with D3's dispersion, relaxed 32 placings, and has a work of separation of 0.95 J/m² for this one", "Sr₃Ti₂O₇ ends, before relaxing and in one cell of its face, in SrO, TiO₂ at 2.0 Å", "in the search, ferromagnetic Ni kept its bulk's structure throughout"], "other_endings": [], "bonding": "shortest distance across 2.01 Å (Ni–O, the film's atom first); contacts within 1.17 times their covalent radii and 0.7 Å of both atoms' shortest: Ni–O 6.6 per nm² at 2.01–2.02 Å, Ni–Sr 13.2 per nm² at 2.84–3.32 Å", "structure": {"cell_A": [[3.896, 3.896, 0.0], [-3.896, 3.896, 0.0], [0.0, 0.0, 44.8]], "symbols": "O Sr Ti O O Sr O O O Ti Sr O O Sr Ti O O Sr O O O Ti Sr O O Sr Ti O O Sr O O O Ti Sr O O Sr Ti O O Sr O O O Ti Sr O Ni Ni Ni Ni Ni Ni Ni Ni Ni Ni Ni Ni Ni Ni Ni Ni Ni Ni Ni Ni Ni Ni Ni Ni Ni Ni Ni Ni Ni Ni Ni Ni Ni Ni Ni", "substrate_atoms": 48, "positions_from_the_learned_potential_A": [[3.89, 3.89, 7.05], [-1.94, 5.85, 7.25], [-3.89, 3.9, 8.96], [-0.0, 5.84, 9.0], [1.95, 3.89, 9.0], [-1.94, 5.85, 10.98], [3.89, 3.89, 10.97], [0.0, 1.95, 12.91], [-1.95, 3.9, 12.91], [0.0, 0.0, 12.94], [1.95, 1.95, 14.71], [0.0, 0.0, 14.9], [1.95, 1.95, 17.18], [0.0, 0.0, 17.37], [1.95, 1.95, 19.14], [1.95, 3.9, 19.17], [-0.0, 5.84, 19.17], [-0.0, 7.79, 21.11], [-1.91, 5.85, 21.1], [-1.95, 3.9, 23.02], [-0.0, 1.94, 22.97], [1.94, 1.95, 23.11], [-0.01, 0.05, 24.79], [1.82, 1.9, 25.02], [-0.0, 3.89, 7.05], [-1.94, 1.95, 7.25], [0.01, 3.9, 8.96], [-0.0, 1.95, 9.0], [-1.95, 3.89, 9.0], [-1.94, 1.95, 10.98], [-0.0, 3.89, 10.97], [0.0, 5.84, 12.91], [1.95, 3.9, 12.91], [0.0, 3.9, 12.94], [1.95, 5.84, 14.71], [0.0, 3.9, 14.9], [1.95, 5.84, 17.18], [0.0, 3.9, 17.37], [1.95, 5.84, 19.14], [-1.95, 3.9, 19.17], [-0.0, 1.95, 19.17], [0.0, 3.9, 21.1], [1.91, 5.83, 21.1], [1.94, 3.89, 23.08], [0.0, 5.85, 23.12], [-1.95, 1.96, 23.11], [0.01, 3.85, 24.79], [-1.81, 2.0, 25.03], [1.13, 1.52, 37.75], [-1.99, 3.86, 36.02], [1.13, 1.52, 34.3], [-1.99, 3.86, 32.57], [1.13, 1.52, 30.84], [-1.99, 3.86, 29.12], [1.13, 1.52, 27.39], [-0.43, 4.64, 37.75], [0.35, 3.08, 36.02], [-0.43, 4.64, 34.3], [0.35, 3.08, 32.57], [-0.43, 4.64, 30.84], [0.35, 3.08, 29.12], [-0.43, 4.64, 27.39], [0.35, 6.98, 37.75], [1.13, 5.42, 36.02], [0.35, 6.98, 34.3], [1.13, 5.42, 32.57], [0.35, 6.98, 30.84], [1.13, 5.42, 29.12], [0.35, 6.98, 27.39], [-1.21, 2.3, 37.75], [-0.43, 0.74, 36.02], [-1.21, 2.3, 34.3], [-0.43, 0.74, 32.57], [-1.21, 2.3, 30.84], [-0.43, 0.74, 29.12], [-1.21, 2.3, 27.39], [1.91, 3.86, 37.75], [-1.21, 6.2, 36.02], [1.91, 3.86, 34.3], [-1.21, 6.2, 32.57], [1.91, 3.86, 30.84], [-1.21, 6.2, 29.12], [1.91, 3.86, 27.39]], "relaxed_positions_A": [[3.89, 3.89, 7.05], [-1.94, 5.85, 7.25], [-3.89, 3.9, 8.96], [-0.0, 5.84, 9.0], [1.95, 3.89, 9.0], [-1.94, 5.85, 10.98], [3.89, 3.89, 10.97], [0.0, 1.95, 12.91], [-1.95, 3.9, 12.91], [0.0, 0.0, 12.94], [1.95, 1.95, 14.71], [0.0, 0.0, 14.9], [1.95, 1.95, 17.18], [0.0, 0.0, 17.37], [1.95, 1.95, 19.14], [1.95, 3.9, 19.17], [0.0, 5.84, 19.17], [-0.01, 7.78, 21.11], [-1.91, 5.86, 21.12], [-1.95, 3.89, 23.02], [-0.01, 1.94, 22.96], [1.92, 1.93, 23.1], [-0.03, -0.01, 24.82], [1.74, 1.85, 25.05], [-0.0, 3.89, 7.05], [-1.94, 1.95, 7.25], [0.01, 3.9, 8.96], [-0.0, 1.95, 9.0], [-1.95, 3.89, 9.0], [-1.94, 1.95, 10.98], [-0.0, 3.89, 10.97], [0.0, 5.84, 12.91], [1.95, 3.9, 12.91], [0.0, 3.9, 12.94], [1.95, 5.84, 14.71], [0.0, 3.9, 14.9], [1.95, 5.84, 17.18], [0.0, 3.9, 17.37], [1.95, 5.84, 19.14], [-1.95, 3.9, 19.17], [0.0, 1.95, 19.17], [0.0, 3.9, 21.12], [1.9, 5.82, 21.12], [1.94, 3.89, 23.11], [-0.01, 5.84, 23.16], [-1.94, 1.96, 23.1], [0.01, 3.89, 24.83], [-1.76, 2.03, 25.05], [1.14, 1.53, 37.69], [-1.98, 3.87, 35.97], [1.14, 1.53, 34.24], [-1.98, 3.87, 32.52], [1.13, 1.52, 30.81], [-1.98, 3.87, 29.04], [1.39, 1.59, 27.02], [-0.42, 4.65, 37.69], [0.36, 3.09, 35.97], [-0.42, 4.65, 34.24], [0.36, 3.09, 32.52], [-0.42, 4.64, 30.79], [0.34, 3.02, 29.03], [-0.36, 4.65, 27.54], [0.36, 6.98, 37.69], [1.14, 5.42, 35.97], [0.36, 6.98, 34.24], [1.14, 5.42, 32.52], [0.36, 6.99, 30.79], [1.18, 5.45, 29.11], [0.3, 6.98, 27.54], [-1.2, 2.31, 37.69], [-0.42, 0.75, 35.97], [-1.2, 2.31, 34.24], [-0.42, 0.75, 32.52], [-1.19, 2.32, 30.81], [-0.4, 0.82, 29.03], [-1.44, 2.26, 27.02], [1.92, 3.87, 37.69], [-1.2, 6.2, 35.97], [1.92, 3.87, 34.24], [-1.2, 6.2, 32.52], [1.92, 3.87, 30.79], [-1.24, 6.18, 29.11], [1.92, 3.87, 27.51]], "largest_force_eV_per_A": 0.05}, "run_times": ["structure search with the learned potential PET-MAD and D3 (83 atoms): 146 s on 16 vCPUs (AMD EPYC).", "r²SCAN+rVV10 potentials and edges of a bulk crystal in our DFT code (12 atoms): 9 s on 16 vCPUs (AMD EPYC).", "HSE06 band edges of a bulk crystal in our DFT code (12 atoms): 14 s on 16 vCPUs (AMD EPYC).", "r²SCAN+rVV10 relaxation of a slab in our DFT code, 3 runs (35 to 83 atoms): 52 to 852 s each on 16 vCPUs (AMD EPYC).", "r²SCAN+rVV10 single point of a slab in our DFT code, 3 runs (35 to 83 atoms): 17 to 438 s each on 16 vCPUs (AMD EPYC)."]}